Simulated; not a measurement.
{"series": "Adsorption of SiH3(NMe2) on monoclinic ZrO₂(-111)", "what_changes": "how the surface is ended", "about": "These values are gathered from the members' own records, and the series may have further members that aren't given here. A pair of members is compared in the methods that have both. The methods disagree on it if two put it in opposite orders, each by more than any stated margin, and it's otherwise too close to tell if one is within that margin. Signs are counted likewise. A percentage is null where the mean size is within the margin. Agreement between methods doesn't show that they're right.", "quantities": [{"quantity": "adsorption energy, in eV", "methods_and_checks": ["Plane-wave PAW DFT, with one adsorbate in a periodic slab's cell. A learned potential proposed the poses, r²SCAN+rVV10 relaxed the best, and the other functionals took its lowest structure, which they relaxed again on metals and left as it was elsewhere, so another form may be lower in them. Each value is for the lowest structure found in which the adsorbate stays whole, counted from the clean slab and the free adsorbate, and is negative for binding. A member that reacted in every start, or in effect in its lowest structure, is missing. Reactions weren't searched for and no barrier was calculated, so a member with no remark on a lower product may be only metastable too. Members can also differ in their cell, as each one's coverage shows, and unlike surfaces in their slab's thickness and in how fully they're ended."], "members": [{"member": "bare monoclinic ZrO₂(-111)", "note": "0.8 per nm²; Si bonded to the surface's O at 1.68 Å; its class is unchecked against measurements", "r²SCAN+rVV10": -1.72, "rev-vdW-DF2": -1.36, "RPBE-D3": -1.24, "HSE06-D3": -1.89, "ωB97M-V": -1.81}, {"member": "fluorinated monoclinic ZrO₂(-111), with 18.0 F per nm²", "note": "0.8 per nm²; N bonded to the surface's Zr at 2.49 Å, with 1 Zr–O and 1 Zr–F bonds of the slab opened; counted from a metastable form of the clean slab; its class is unchecked against measurements", "r²SCAN+rVV10": -0.8, "rev-vdW-DF2": -0.6, "RPBE-D3": -0.53, "HSE06-D3": -0.78, "ωB97M-V": -0.91}, {"member": "hydroxylated monoclinic ZrO₂(-111), with 4.5 bridging OH per nm²", "note": "0.8 per nm²; H bonded to the surface's Zr at 2.02 Å, with 1 Zr–O bond of the slab opened; its class is unchecked against measurements", "r²SCAN+rVV10": -1.89, "rev-vdW-DF2": -1.48, "RPBE-D3": -1.43, "HSE06-D3": -2.22, "ωB97M-V": -1.93}, {"member": "hydroxylated monoclinic ZrO₂(-111), with 2.3 terminal OH, 2.3 bridging OH and 2.3 H₂O per nm²", "note": "0.8 per nm²; N bonded to the surface's Zr at 2.38 Å; its class is unchecked against measurements", "r²SCAN+rVV10": -1.03, "rev-vdW-DF2": -0.69, "RPBE-D3": -0.62, "HSE06-D3": -1.22, "ωB97M-V": -1.06}], "agreement": {"margin": 0.05, "all methods": {"on_each_member's_sign": {"agree": 4, "disagree": 0}, "on_each_pair's_order": {"agree": 6, "disagree": 0}}, "rev-vdW-DF2 against r²SCAN+rVV10": {"on_each_member's_sign": {"agree": 4, "disagree": 0}, "on_each_pair's_order": {"agree": 6, "disagree": 0}, "mean_difference": 0.328, "mean_absolute_difference_as_percent_of_the_mean_size": 24.1, "mean_absolute_difference_in_changes_between_members_as_percent_of_their_mean_size": 16.4}, "RPBE-D3 against r²SCAN+rVV10": {"on_each_member's_sign": {"agree": 4, "disagree": 0}, "on_each_pair's_order": {"agree": 6, "disagree": 0}, "mean_difference": 0.405, "mean_absolute_difference_as_percent_of_the_mean_size": 29.8, "mean_absolute_difference_in_changes_between_members_as_percent_of_their_mean_size": 17.2}, "HSE06-D3 against r²SCAN+rVV10": {"on_each_member's_sign": {"agree": 4, "disagree": 0}, "on_each_pair's_order": {"agree": 6, "disagree": 0}, "mean_difference": -0.168, "mean_absolute_difference_as_percent_of_the_mean_size": 13.1, "mean_absolute_difference_in_changes_between_members_as_percent_of_their_mean_size": 27.0}, "ωB97M-V against r²SCAN+rVV10": {"on_each_member's_sign": {"agree": 4, "disagree": 0}, "on_each_pair's_order": {"agree": 6, "disagree": 0}, "mean_difference": -0.0675, "mean_absolute_difference_as_percent_of_the_mean_size": 5.0, "mean_absolute_difference_in_changes_between_members_as_percent_of_their_mean_size": 7.3}}}]}